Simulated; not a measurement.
{"material": "P4/mbm Nb₃Si₂(100) on Pbca PdS₂(001)", "family": "metals on semiconductors and insulators", "design": {"substrate": "PdS2", "film": "Nb3Si2", "fit": 1}, "method": "One abrupt interface between two stoichiometric slabs in vacuum, at 0 K, with the film strained to the substrate. Indices are on the axes of each space group's standard setting. Each crystal was relaxed beforehand in r²SCAN+rVV10 in VASP. The learned potential PET-MAD ranked its faces and endings, and with D3 chose the arrangement, and but for magnetic metals and some other magnets set the film's thinning and inner displacements and each slab's far face, which DFT holds as they are. r²SCAN+rVV10 in our DFT code (PAW, 480 eV, dipole correction) relaxed up to 6 Å on each side of the interface, and the same atoms of each slab alone, for up to three pairs of endings. The values are those of the pair with the highest work of separation less the cost of its two cuts, which is the potential's less what the bare slabs gain in DFT. Band edges are those of the unstrained bulk crystals in HSE06, plus any spin–orbit shift from r²SCAN in VASP, lined up by the atoms' potentials in each slab's middle, and followed to the interface along any field there.", "check_against_measurements": {"summary": "The barriers were compared with published measurements on 249 pairs, whatever face was measured and with a pair's two barriers related by its measured gap, and were 0.45 eV off for electrons and 0.53 for holes (root mean square), with the largest misses on wide gaps. Their differences between two substrates under one metal beat predicting none, though for electrons only narrowly without the gaps of over 5 eV, but those between two metals on one substrate didn't: they were 0.44 eV off against 0.38, though 70% of those measured at 0.2 eV or more had the right sign. The works were compared with those of 62 pairs, mostly from liquid drops on ceramics or glass and then raised by 28% (the median by which the solid metals' calculated surface energies exceed their liquids' measured surface tensions), and were 0.76 J/m² too high on average, most of all on nitrides, SiC and diamond, and their differences were worse than predicting none (1.04 against 0.54 J/m²). The dipole is unchecked. Where two metals' barriers were calculated to differ by 0.65 eV or more, the measured difference was typically a third of that, so a ranking of metals is the calculation's, and may not hold in real contacts. The 25 electron barriers that were calculated at 0.6 eV or less, with 1.5 eV or more for holes, were 0.5 eV too low on average. About a fifth of the library was added after this comparison: most of its magnets, ordered alloys and semimetals, every crystal of over 24 atoms, and those with Pr, Nd or a noble gas. Eleven electron barriers with those metals, seven of them Cr's, were then 0.77 eV off, or 0.43 without Cr on BN, which was 2.2 eV too low. Three more were stopped unfinished.", "properties": {"electron barrier": {"bar": "missed, with an error in a change of substrate of 0.63 eV, against a bar of 0.40 and 1.31 for predicting no change", "least_change_taken_as_resolved": "0.65 eV"}, "hole barrier": {"bar": "missed, with an error in a change of substrate of 0.80 eV, against a bar of 0.40 and 1.71 for predicting no change", "least_change_taken_as_resolved": "0.8 eV"}}, "failed": {"a barrier's change between two metals on one substrate": "an error of 0.44 eV, against a bar of 0.40 and 0.38 for predicting no change", "work of separation": "an error in a change of 1.04 J/m², against a bar of 0.45 and 0.54 for predicting no change"}}, "known_limit": "Against measurements of liquid metals on crystals with a gap, this method's works of separation did worse than predicting no change. They are those of ideal, clean faces, and can be many times the measured ones, above all on diamond, SiC and nitrides.", "warnings": ["Nothing tests how far the two crystals would react in time, or whether this interface could be grown. Other faces, endings or oxygen contents can give very different values."], "caution": "Some of these results are doubtful; see the notes after them.", "substrate": {"formula": "PdS2", "space_group": "Pbca", "lattice_lengths_A": [5.48, 5.559, 7.543], "face": "(001)", "cells_in_the_ending": 1, "outer_planes_before_relaxing": "S₂, Pd₂ at 0.6 Å, S₂ at 1.2 Å", "on_the_relaxed_bare_face": "each element's outermost atom lies at a depth of 0.0 Å for S and 0.7 Å for Pd", "hse06_gap_eV": 0.91, "r2scan_rvv10_gap_without_spin_orbit_coupling_eV": 0.12, "spin_orbit_coupling_included": true, "bare_ionisation_energy_eV": 5.36, "bare_electron_affinity_eV": 4.45}, "film": {"formula": "Nb3Si2", "space_group": "P4/mbm", "lattice_lengths_A": [6.72, 6.72, 3.497], "face": "(100)", "cells_in_the_ending": 1, "outer_planes_before_relaxing": "Nb, NbSi at 1.0 Å, NbSi at 2.4 Å", "on_the_relaxed_bare_face": "each element's outermost atom lies at a depth of 0.0 Å for Nb and 0.5 Å for Si", "note": "The lattice lengths are the unstrained crystal's, and the bare levels the strained film's.", "bare_work_function_eV": 3.44}, "fit": "5 cells of Nb₃Si₂(100) on 4 of PdS₂(001), with [01-1] along [110], in 121.8 Å² and 244 atoms; the film is strained by +3.4% and +0.3% in the plane and −1.1% along its normal", "values": {"electron_barrier_eV": 0.5, "hole_barrier_eV": 0.41, "work_of_separation_J_per_m2": 2.64, "shortest_distance_across_A": 2.1, "interface_dipole_eV": -1.51}, "standard_errors": {"electron_barrier_eV": 0.2, "hole_barrier_eV": 0.2, "interface_dipole_eV": 0.2}, "definitions": {"electron_barrier_eV": "The substrate's conduction edge less the Fermi level.", "hole_barrier_eV": "The Fermi level less the substrate's valence edge.", "work_of_separation_J_per_m2": "The energy to part the interface into two relaxed slabs, with the film still strained.", "shortest_distance_across_A": "The shortest distance between an atom of the substrate and one of the film.", "interface_dipole_eV": "How far joining raises the film's levels against the substrate's, from where a common vacuum level puts them.", "standard_errors": "Rough allowances for tied endings, a field in a slab, charge in r²SCAN's bands or a semimetal's gap on the k-mesh. They aren't statistical, and leave out the method's own error."}, "search": ["the learned potential PET-MAD, with D3's dispersion, relaxed 48 placings of 3 pairs of endings, and has a work of separation of 2.70 J/m² for this one", "PdS₂ ends, before relaxing and in one cell of its face, in S₂, Pd₂ at 0.6 Å, S₂ at 1.2 Å", "Nb₃Si₂ ends, before relaxing and in one cell of its face, in Nb, NbSi at 1.0 Å, NbSi at 2.4 Å"], "other_endings": ["in the same DFT with Nb₃Si₂ ending in NbSi, Nb at 1.2 Å, NbSi at 2.2 Å, which ranks 0.69 J/m² behind: electron barrier 0.48 eV, hole barrier 0.43 eV, dipole −0.54 eV and work of separation 2.15 J/m², with a bare work function of 4.39 eV for Nb₃Si₂ and Si–S nearest across (its joined cell's furthest atom, of S, moved 1.37 Å; less sure, for charge in r²SCAN's own bands, a rearranged joined cell and the start of a reaction or of mixing)", "in the same DFT with Nb₃Si₂ ending in NbSi, NbSi at 1.5 Å, Nb at 2.5 Å, which ranks 1.58 J/m² behind: electron barrier 0.45 eV, hole barrier 0.46 eV, dipole −0.46 eV and work of separation 1.06 J/m², with a bare work function of 4.44 eV for Nb₃Si₂ and Si–Pd nearest across (its joined cell's furthest atom, of Pd, moved 1.16 Å; less sure, for charge in r²SCAN's own bands)"], "bonding": "shortest distance across 2.10 Å (Si–S, the film's atom first); contacts within 1.17 times their covalent radii and 0.7 Å of both atoms' shortest: Si–S 1.6 per nm² at 2.10–2.20 Å, Si–Pd 2.5 per nm² at 2.30–2.69 Å, Nb–S 17.2 per nm² at 2.38–2.65 Å, Nb–Pd 9.8 per nm² at 2.82–3.14 Å", "structure": {"cell_A": [[5.48, 5.559, 0.0], [-10.96, 11.118, 0.0], [0.0, 0.0, 48.0]], "symbols": "S S Pd Pd S S S S Pd Pd S S S S Pd Pd S S S S Pd Pd S S S S Pd Pd S S S S Pd Pd S S S S Pd Pd S S S S Pd Pd S S S S Pd Pd S S S S Pd Pd S S S S Pd Pd S S S S Pd Pd S S S S Pd Pd S S S S Pd Pd S S S S Pd Pd S S S S Pd Pd S S S S Pd Pd S S S S Pd Pd S S S S Pd Pd S S S S Pd Pd S S S S Pd Pd S S S S Pd Pd S S S S Pd Pd S S S S Pd Pd S S Si Nb Nb Si Nb Si Nb Nb Si Nb Si Nb Nb Si Nb Si Nb Nb Si Nb Si Nb Nb Si Nb Si Nb Nb Si Nb Si Nb Nb Si Nb Si Nb Nb Si Nb Si Nb Nb Si Nb Si Nb Nb Si Nb Si Nb Nb Si Nb Si Nb Nb Si Nb Si Nb Nb Si Nb Si Nb Nb Si Nb Si Nb Nb Si Nb Si Nb Nb Si Nb Si Nb Nb Si Nb Si Nb Nb Si Nb Si Nb Nb Si Nb Si Nb Nb Si Nb", "substrate_atoms": 144, "positions_from_the_learned_potential_A": [[-0.57, 10.48, 6.9], [-2.17, 7.71, 6.9], [-2.73, 5.54, 7.54], [-5.49, 8.32, 7.55], [-4.9, 6.16, 8.13], [-3.32, 8.94, 8.13], [-2.16, 6.17, 10.64], [-0.58, 8.95, 10.64], [-5.48, 5.56, 11.25], [-2.74, 8.34, 11.25], [-3.31, 10.51, 11.86], [-4.91, 7.73, 11.86], [-0.57, 10.51, 14.4], [-2.17, 7.73, 14.4], [-2.74, 5.56, 15.02], [-5.48, 8.34, 15.02], [-4.91, 6.17, 15.64], [-3.31, 8.95, 15.64], [-2.17, 6.17, 18.17], [-0.57, 8.95, 18.17], [-5.48, 5.56, 18.79], [-2.74, 8.34, 18.79], [-3.31, 10.51, 19.41], [-4.91, 7.73, 19.41], [-0.57, 10.51, 21.94], [-2.17, 7.73, 21.94], [-2.74, 5.54, 22.57], [-5.48, 8.34, 22.52], [-4.9, 6.17, 23.13], [-3.32, 8.96, 23.18], [-1.92, 6.45, 25.03], [-0.58, 9.66, 25.76], [-1.12, 11.53, 27.2], [-2.63, 8.34, 26.12], [-3.14, 10.02, 27.68], [-4.74, 7.12, 26.0], [-6.05, 10.48, 6.9], [-2.17, 13.27, 6.9], [-2.73, 11.1, 7.54], [-5.49, 13.88, 7.55], [-4.9, 11.71, 8.13], [-8.8, 8.94, 8.13], [-2.16, 11.73, 10.64], [-6.06, 8.95, 10.64], [-5.48, 11.12, 11.25], [-2.74, 13.9, 11.25], [-8.79, 10.51, 11.86], [-4.91, 13.29, 11.86], [-6.05, 10.51, 14.4], [-2.17, 13.29, 14.4], [-2.74, 11.12, 15.02], [-5.48, 13.9, 15.02], [-4.91, 11.73, 15.64], [-8.79, 8.95, 15.64], [-2.17, 11.73, 18.17], [-6.05, 8.95, 18.17], [-5.48, 11.12, 18.79], [-2.74, 13.9, 18.79], [-8.79, 10.51, 19.41], [-4.91, 13.29, 19.41], [-6.05, 10.51, 21.94], [-2.17, 13.29, 21.94], [-2.73, 11.14, 22.64], [-5.48, 13.89, 22.56], [-4.93, 11.73, 23.23], [-8.8, 8.97, 23.17], [-1.93, 12.41, 25.17], [-6.13, 9.85, 26.62], [-6.64, 12.2, 26.49], [-7.97, 8.36, 26.81], [-8.99, 9.92, 28.16], [-4.57, 12.94, 27.45], [-6.05, 16.04, 6.9], [-7.65, 13.27, 6.9], [-8.21, 11.1, 7.54], [-0.01, 2.76, 7.55], [0.58, 0.6, 8.13], [2.16, 3.38, 8.13], [-7.64, 11.73, 10.64], [-6.06, 14.51, 10.64], [0.0, 0.0, 11.25], [2.74, 2.78, 11.25], [2.17, 4.95, 11.86], [0.57, 2.17, 11.86], [-6.05, 16.06, 14.4], [-7.65, 13.29, 14.4], [-8.22, 11.12, 15.02], [0.0, 2.78, 15.02], [0.57, 0.61, 15.64], [2.17, 3.39, 15.64], [-7.65, 11.73, 18.17], [-6.05, 14.51, 18.17], [0.0, 0.0, 18.79], [2.74, 2.78, 18.79], [2.17, 4.95, 19.41], [0.57, 2.17, 19.41], [-6.05, 16.06, 21.94], [-7.65, 13.29, 21.94], [-8.23, 11.12, 22.53], [0.01, 2.77, 22.53], [0.57, 0.61, 23.18], [2.16, 3.4, 23.16], [-8.88, 12.26, 25.8], [-6.94, 14.5, 26.18], [-10.51, 11.12, 27.04], [1.82, 3.18, 26.94], [1.64, 5.46, 27.48], [-0.47, 2.94, 27.87], [-0.57, 4.93, 6.9], [3.31, 7.71, 6.9], [2.75, 5.54, 7.54], [-0.01, 8.32, 7.55], [0.58, 6.16, 8.13], [-3.32, 3.38, 8.13], [3.32, 6.17, 10.64], [-0.58, 3.39, 10.64], [0.0, 5.56, 11.25], [2.74, 8.34, 11.25], [-3.31, 4.95, 11.86], [0.57, 7.73, 11.86], [-0.57, 4.95, 14.4], [3.31, 7.73, 14.4], [2.74, 5.56, 15.02], [-0.0, 8.34, 15.02], [0.57, 6.17, 15.64], [-3.31, 3.39, 15.64], [3.31, 6.17, 18.17], [-0.57, 3.39, 18.17], [0.0, 5.56, 18.79], [2.74, 8.34, 18.79], [-3.31, 4.95, 19.41], [0.57, 7.73, 19.41], [-0.57, 4.95, 21.94], [3.31, 7.73, 21.94], [2.74, 5.55, 22.5], [0.0, 8.33, 22.58], [0.61, 6.16, 23.16], [2.17, 8.92, 23.24], [4.0, 6.29, 25.97], [-1.58, 4.79, 26.17], [-0.21, 6.63, 26.78], [2.74, 8.27, 25.76], [-3.16, 6.41, 28.59], [0.82, 8.73, 26.95], [0.64, 1.88, 41.1], [1.83, 4.13, 40.54], [-1.21, 3.11, 39.71], [-7.01, 14.11, 39.52], [1.47, 2.16, 38.57], [-1.0, 1.33, 37.79], [3.12, 4.58, 37.4], [-0.21, 3.45, 36.42], [2.3, 2.46, 36.12], [3.66, 6.61, 35.28], [0.64, 1.87, 34.44], [2.03, 4.2, 34.12], [-1.28, 3.08, 33.15], [-7.02, 14.12, 32.84], [1.51, 2.14, 32.01], [-1.01, 1.29, 31.11], [3.12, 4.54, 30.9], [-0.07, 3.44, 30.13], [2.34, 2.43, 29.44], [3.67, 6.54, 28.4], [-0.46, 5.22, 41.1], [0.73, 7.47, 40.54], [-2.31, 6.44, 39.71], [2.85, 6.33, 39.52], [0.37, 5.5, 38.57], [-2.09, 4.67, 37.79], [2.02, 7.91, 37.4], [-1.3, 6.78, 36.42], [1.21, 5.79, 36.12], [-2.91, 4.39, 35.28], [-0.45, 5.2, 34.44], [0.94, 7.54, 34.12], [-2.36, 6.42, 33.13], [2.83, 6.33, 32.81], [0.38, 5.52, 32.02], [-2.06, 4.65, 31.11], [2.04, 7.9, 30.79], [-1.15, 6.81, 29.95], [1.25, 5.75, 29.55], [-2.61, 4.12, 28.44], [-1.55, 8.55, 41.1], [-0.37, 10.8, 40.54], [-3.41, 9.78, 39.71], [-3.73, 4.11, 39.52], [-0.72, 8.83, 38.57], [-3.19, 8.0, 37.79], [-4.56, 5.69, 37.4], [-2.4, 10.12, 36.42], [0.11, 9.13, 36.12], [-4.01, 7.72, 35.28], [-1.55, 8.54, 34.44], [-0.16, 10.87, 34.12], [-3.45, 9.75, 33.13], [-3.75, 4.12, 32.76], [-0.68, 8.83, 31.95], [-3.14, 8.05, 31.12], [-4.49, 5.73, 30.65], [-2.23, 10.16, 29.9], [0.18, 9.06, 29.35], [-4.75, 8.16, 28.07], [-2.65, 11.89, 41.1], [-6.94, 8.58, 40.54], [-4.5, 13.12, 39.71], [-4.82, 7.44, 39.52], [-1.82, 12.17, 38.57], [-4.29, 11.34, 37.79], [-5.65, 9.03, 37.4], [-3.49, 13.45, 36.42], [-6.47, 6.91, 36.12], [-5.1, 11.06, 35.28], [-2.65, 11.87, 34.44], [-6.74, 8.65, 34.12], [-4.54, 13.08, 33.13], [-4.83, 7.4, 32.77], [-1.81, 12.17, 31.95], [-4.25, 11.33, 31.08], [-5.68, 8.97, 30.86], [-3.52, 13.53, 29.84], [-6.59, 6.94, 29.4], [-5.17, 10.99, 28.66], [-9.23, 9.67, 41.1], [-8.04, 11.92, 40.54], [-5.6, 16.45, 39.71], [-5.92, 10.78, 39.52], [-8.39, 9.94, 38.57], [-5.38, 14.67, 37.79], [-6.75, 12.36, 37.4], [-10.07, 11.23, 36.42], [-7.56, 10.24, 36.12], [-6.2, 14.39, 35.28], [-9.22, 9.65, 34.44], [-7.83, 11.98, 34.12], [-5.65, 16.42, 33.15], [-5.92, 10.77, 32.8], [-8.41, 9.95, 31.98], [-5.39, 14.67, 31.11], [-6.75, 12.4, 30.9], [-10.02, 11.27, 29.99], [-7.46, 10.36, 29.6], [-6.31, 14.43, 28.52]], "relaxed_positions_A": [[-0.57, 10.48, 6.9], [-2.17, 7.71, 6.9], [-2.73, 5.54, 7.54], [-5.49, 8.32, 7.55], [-4.9, 6.16, 8.13], [-3.32, 8.94, 8.13], [-2.16, 6.17, 10.64], [-0.58, 8.95, 10.64], [-5.48, 5.56, 11.25], [-2.74, 8.34, 11.25], [-3.31, 10.51, 11.86], [-4.91, 7.73, 11.86], [-0.57, 10.51, 14.4], [-2.17, 7.73, 14.4], [-2.74, 5.56, 15.02], [-5.48, 8.34, 15.02], [-4.91, 6.17, 15.64], [-3.31, 8.95, 15.64], [-2.17, 6.17, 18.17], [-0.57, 8.95, 18.17], [-5.48, 5.56, 18.79], [-2.74, 8.34, 18.79], [-3.31, 10.51, 19.41], [-4.91, 7.73, 19.41], [-0.57, 10.51, 21.94], [-2.17, 7.73, 21.94], [-2.74, 5.55, 22.59], [-5.48, 8.34, 22.51], [-4.9, 6.17, 23.12], [-3.36, 8.96, 23.16], [-1.88, 6.27, 25.14], [-0.98, 9.28, 25.15], [0.11, 10.83, 28.12], [-3.09, 8.29, 25.71], [-3.03, 10.05, 27.69], [-5.03, 6.8, 26.2], [-6.05, 10.48, 6.9], [-2.17, 13.27, 6.9], [-2.73, 11.1, 7.54], [-5.49, 13.88, 7.55], [-4.9, 11.71, 8.13], [-8.8, 8.94, 8.13], [-2.16, 11.73, 10.64], [-6.06, 8.95, 10.64], [-5.48, 11.12, 11.25], [-2.74, 13.9, 11.25], [-8.79, 10.51, 11.86], [-4.91, 13.29, 11.86], [-6.05, 10.51, 14.4], [-2.17, 13.29, 14.4], [-2.74, 11.12, 15.02], [-5.48, 13.9, 15.02], [-4.91, 11.73, 15.64], [-8.79, 8.95, 15.64], [-2.17, 11.73, 18.17], [-6.05, 8.95, 18.17], [-5.48, 11.12, 18.79], [-2.74, 13.9, 18.79], [-8.79, 10.51, 19.41], [-4.91, 13.29, 19.41], [-6.05, 10.51, 21.94], [-2.17, 13.29, 21.94], [-2.75, 11.13, 22.57], [-5.47, 13.9, 22.56], [-4.92, 11.73, 23.22], [-8.79, 8.95, 23.2], [-1.44, 12.56, 25.46], [-5.95, 9.87, 26.67], [-6.5, 12.31, 26.52], [-7.82, 8.45, 26.97], [-8.78, 10.1, 28.22], [-4.47, 13.1, 27.53], [-6.05, 16.04, 6.9], [-7.65, 13.27, 6.9], [-8.21, 11.1, 7.54], [-0.01, 2.76, 7.55], [0.58, 0.6, 8.13], [2.16, 3.38, 8.13], [-7.64, 11.73, 10.64], [-6.06, 14.51, 10.64], [0.0, 0.0, 11.25], [2.74, 2.78, 11.25], [2.17, 4.95, 11.86], [0.57, 2.17, 11.86], [-6.05, 16.06, 14.4], [-7.65, 13.29, 14.4], [-8.22, 11.12, 15.02], [0.0, 2.78, 15.02], [0.57, 0.61, 15.64], [2.17, 3.39, 15.64], [-7.65, 11.73, 18.17], [-6.05, 14.51, 18.17], [0.0, 0.0, 18.79], [2.74, 2.78, 18.79], [2.17, 4.95, 19.41], [0.57, 2.17, 19.41], [-6.05, 16.06, 21.94], [-7.65, 13.29, 21.94], [-8.22, 11.11, 22.56], [0.01, 2.78, 22.53], [0.58, 0.61, 23.19], [2.16, 3.41, 23.16], [-8.72, 12.33, 25.79], [-6.91, 14.59, 26.2], [-10.38, 11.22, 27.12], [1.88, 3.24, 26.98], [1.64, 5.62, 27.37], [-0.32, 2.97, 27.94], [-0.57, 4.93, 6.9], [3.31, 7.71, 6.9], [2.75, 5.54, 7.54], [-0.01, 8.32, 7.55], [0.58, 6.16, 8.13], [-3.32, 3.38, 8.13], [3.32, 6.17, 10.64], [-0.58, 3.39, 10.64], [0.0, 5.56, 11.25], [2.74, 8.34, 11.25], [-3.31, 4.95, 11.86], [0.57, 7.73, 11.86], [-0.57, 4.95, 14.4], [3.31, 7.73, 14.4], [2.74, 5.56, 15.02], [0.0, 8.34, 15.02], [0.57, 6.17, 15.64], [-3.31, 3.39, 15.64], [3.31, 6.17, 18.17], [-0.57, 3.39, 18.17], [0.0, 5.56, 18.79], [2.74, 8.34, 18.79], [-3.31, 4.95, 19.41], [0.57, 7.73, 19.41], [-0.57, 4.95, 21.94], [3.31, 7.73, 21.94], [2.74, 5.55, 22.5], [-0.01, 8.34, 22.62], [0.61, 6.15, 23.18], [2.18, 8.91, 23.24], [4.14, 6.4, 26.02], [-1.71, 4.48, 26.14], [-0.61, 6.51, 27.41], [2.44, 8.11, 26.05], [-2.74, 6.68, 28.38], [0.26, 8.82, 26.67], [0.7, 1.98, 41.22], [1.89, 4.23, 40.66], [-1.15, 3.2, 39.84], [-6.95, 14.21, 39.64], [1.53, 2.26, 38.69], [-0.93, 1.43, 37.91], [3.18, 4.67, 37.52], [-0.14, 3.54, 36.55], [2.36, 2.55, 36.25], [3.73, 6.7, 35.4], [0.71, 1.96, 34.56], [2.1, 4.3, 34.24], [-1.22, 3.15, 33.27], [-6.96, 14.22, 32.93], [1.57, 2.24, 32.09], [-0.95, 1.37, 31.2], [3.17, 4.64, 30.98], [-0.05, 3.54, 30.24], [2.41, 2.52, 29.52], [3.73, 6.63, 28.43], [-0.39, 5.31, 41.22], [0.79, 7.56, 40.66], [-2.25, 6.54, 39.84], [2.91, 6.42, 39.64], [0.44, 5.59, 38.69], [-2.03, 4.76, 37.91], [2.08, 8.01, 37.52], [-1.24, 6.88, 36.55], [1.27, 5.89, 36.25], [-2.85, 4.48, 35.4], [-0.39, 5.3, 34.56], [1.0, 7.63, 34.24], [-2.32, 6.5, 33.27], [2.9, 6.41, 32.91], [0.47, 5.6, 32.1], [-2.02, 4.74, 31.24], [2.12, 7.98, 30.91], [-1.11, 6.87, 30.16], [1.31, 5.87, 29.53], [-2.35, 4.3, 28.52], [-1.49, 8.65, 41.22], [-0.3, 10.9, 40.66], [-3.34, 9.87, 39.84], [-3.66, 4.2, 39.64], [-0.66, 8.93, 38.69], [-3.13, 8.1, 37.91], [-4.49, 5.78, 37.52], [-2.34, 10.21, 36.55], [0.17, 9.22, 36.25], [-3.94, 7.82, 35.4], [-1.49, 8.63, 34.56], [-0.1, 10.97, 34.24], [-3.41, 9.84, 33.26], [-3.69, 4.19, 32.9], [-0.65, 8.96, 32.1], [-3.13, 8.12, 31.2], [-4.51, 5.78, 30.92], [-2.23, 10.23, 30.01], [0.23, 9.07, 29.59], [-4.62, 8.27, 28.16], [-2.59, 11.98, 41.22], [-6.88, 8.67, 40.66], [-4.44, 13.21, 39.84], [-4.76, 7.54, 39.64], [-1.76, 12.26, 38.69], [-4.22, 11.43, 37.91], [-5.59, 9.12, 37.52], [-3.43, 13.55, 36.55], [-6.4, 7.0, 36.25], [-5.04, 11.15, 35.4], [-2.58, 11.97, 34.56], [-6.67, 8.74, 34.24], [-4.48, 13.18, 33.24], [-4.77, 7.52, 32.9], [-1.73, 12.28, 32.04], [-4.17, 11.46, 31.18], [-5.59, 9.09, 30.93], [-3.42, 13.65, 29.9], [-6.5, 7.01, 29.5], [-5.01, 11.09, 28.71], [-9.16, 9.76, 41.22], [-7.97, 12.01, 40.66], [-5.53, 16.54, 39.84], [-5.86, 10.87, 39.64], [-8.33, 10.04, 38.69], [-5.32, 14.77, 37.91], [-6.68, 12.45, 37.52], [-10.01, 11.32, 36.55], [-7.5, 10.34, 36.25], [-6.14, 14.49, 35.4], [-9.16, 9.74, 34.56], [-7.77, 12.08, 34.24], [-5.59, 16.51, 33.27], [-5.87, 10.87, 32.9], [-8.34, 10.07, 32.06], [-5.33, 14.76, 31.18], [-6.65, 12.51, 31.01], [-9.97, 11.32, 30.07], [-7.32, 10.52, 29.66], [-6.33, 14.57, 28.55]], "largest_force_eV_per_A": 0.079}, "notes_on_the_results": {"warnings": ["The Fermi level has reached r²SCAN's own valence band, whose carriers hold it back, so the barriers are less sure. The edges are read just behind the relaxed atoms.", "The joined cell has rearranged, moving an atom of S in PdS₂ by 2.3 Å, and another search could end elsewhere.", "The crystals have begun to react or mix, and the values include that. These atoms have lost at least half of their shortest bonds to their own crystal, and are bonded to the other: 2 S of PdS₂ (from Pd to Nb) and 1 S of PdS₂ (from S to Nb)."]}, "run_times": ["structure search with the learned potential PET-MAD and D3 (244 atoms): 1,118 s on 16 vCPUs (AMD EPYC).", "r²SCAN+rVV10 potentials and edges of a bulk crystal in our DFT code (12 atoms): 5 s on 16 vCPUs (AMD EPYC).", "HSE06 band edges of a bulk crystal in our DFT code (12 atoms): 8 s on 16 vCPUs (AMD EPYC).", "r²SCAN+rVV10 relaxation of a slab in our DFT code, 7 runs (100 to 244 atoms): 62 to 2,566 s each on 16 vCPUs (AMD EPYC).", "r²SCAN+rVV10 single point of a slab in our DFT code, 3 runs (244 atoms): 252 to 356 s each on 60 vCPUs (Intel Xeon).", "r²SCAN+rVV10 single point of a slab in our DFT code, 4 runs (100 to 144 atoms): 25 to 68 s each on 16 vCPUs (AMD EPYC, Intel Xeon)."]}